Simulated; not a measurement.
{"property": "ideal compressive strength", "host": "GaSb", "host_structure": "zinc-blende", "load": "compression along [1 1 1]", "series": ["Ideal strengths of zinc-blende GaSb", "The ideal strength of zinc-blende crystals in compression along [1 1 1]"], "definition": "The crystal is shortened along [1 1 1], which is z, with its atoms and the other five stresses relaxed. The stress and strain along z count as positive in compression. The x axis is along [1 -1 0]. The ideal strength is the first peak of the true stress against the engineering strain, along a path that keeps the cell's periodicity and the symmetry that the load leaves. It is an upper bound for a crystal with no defects, and real ones usually fail far below it.", "method": "r²SCAN, PBEsol and RPBE each relaxed the crystal and followed its own path, in VASP 6.6.1 (a patched build), in a cell of 2 atoms with 4,096 k-points and Gaussian smearing of 0.1 eV. All values are from plane waves to 600 eV and the PAW datasets Ga_h and Sb_d_GW. Stresses were corrected for the basis's Pulay stress. An optimiser of ours relaxed whatever the load's symmetry leaves free, until what was left should change the stress by about 1% or 0.02 GPa, though a point, even the peak, can be some 6% high where the crystal is about to give way. The highest point was then nudged, within that symmetry, and relaxed again more tightly. A fall of under 2% or 0.03 GPa isn't counted as a peak. The peak is the highest calculated point, so its strain can be off by half a step, and its stress can be about 2% low. HSE06 is a single point at r²SCAN's peak, on 125 k-points. Its stress is the slope of its energy along that path, with r²SCAN's change to the finer mesh added, so it only estimates its own peak. The runs had no spin, and at the highest stress a start from parallel moments found no lower state. r²SCAN's path was tested near its highest stress, and further back if it was unstable there. The test took the phonons by finite displacements (Phonopy), at the 8 wavevectors of a supercell of 16 atoms with 96 k-points, and long waves in every direction from the elastic constants under that stress. It misses instabilities at other wavevectors, and any that has healed by that strain. Wavevectors are in the conventional cell's reciprocal vectors. Gaps are those on the k-mesh. There is no spin–orbit coupling, zero-point motion or temperature.", "known_errors": "Values of this sort haven't been checked against measurements. In a sample of cases, a finer k-mesh with less smearing moved most peaks by under 1%, but several metals' by up to 7%. Where a curve pauses, the mesh can also decide whether that pause counts as the first peak, and so change the value severalfold. Single points in a second code, our DFT code, on the same structures gave most peak stresses within 2%, and all over 1 GPa within 6%. Where PBEsol's peak was estimated in the same way as HSE06's, as a test, it missed that functional's own by 1% at the median, but by over 10% in a few cases.", "peak_stress_GPa": {"r2SCAN": 15.5, "PBEsol": 11.9, "RPBE": 11.7, "HSE06": 16.5}, "agreement": "The methods span 4.8 GPa, or 35% of their mean size.", "strain_at_the_peak_percent": {"r2SCAN": 18.0, "PBEsol": 16.0, "RPBE": 17.0}, "how_the_path_ends": {"r2SCAN, PBEsol and RPBE": "The stress passes through a smooth peak."}, "earlier_instability": "In r²SCAN the path becomes unstable at about 14.9% strain and 14.1 GPa, which is 91% of its highest stress, by a soft phonon at q = (0.5, 0.5, 0.5). Beyond that the crystal would leave this path. It may fail there, or turn into a less symmetric form that carries more, which wasn't followed.", "peak_stress_over_modulus_under_this_load_r2SCAN": 0.152, "unstrained_crystal": {"space_group": "F-43m (216)", "conventional_cell_to_which_the_indices_refer": {"r2SCAN": {"a_ang": 6.135}, "PBEsol": {"a_ang": 6.113}, "RPBE": {"a_ang": 6.283}}, "modulus_under_this_load_from_the_elastic_constants_r2SCAN_GPa": 102, "the_same_from_a_parabola_through_the_path's_first_three_points_r2SCAN_GPa": 104, "structure_r2SCAN": {"cell_ang": [[-2.169, -1.252, 3.542], [2.169, -1.252, 3.542], [0.0, 2.505, 3.542]], "atoms_ang": ["Ga 0.000 0.000 0.000", "Sb 0.000 0.000 2.657"]}}, "path_r2SCAN": {"columns": ["strain_percent", "stress_GPa", "energy_meV_per_atom", "volume_change_percent", "strain_along_x_percent", "strain_along_y_percent", "the_Ga–Sb_bond_that_stretches_most_ang", "gap_eV"], "rows": ["0.0 | -0.01 | 0.0 | 0.0 | 0.0 | 0.0 | 2.657 | 0.38", "0.8 | 0.83 | 0.6 | -0.5 | 0.1 | 0.1 | 2.655 | 0.37", "2.0 | 2.09 | 3.7 | -1.3 | 0.4 | 0.4 | 2.652 | 0.36", "4.0 | 4.24 | 15.2 | -2.5 | 0.8 | 0.8 | 2.648 | 0.07", "6.0 | 6.33 | 34.6 | -3.5 | 1.3 | 1.3 | 2.646 | 0.0", "8.0 | 8.27 | 61.8 | -4.5 | 1.9 | 1.9 | 2.644 | 0.0", "10.0 | 10.2 | 96.3 | -5.5 | 2.5 | 2.5 | 2.645 | 0.0", "12.0 | 11.7 | 138.1 | -6.2 | 3.2 | 3.2 | 2.647 | 0.0", "14.0 | 13.6 | 187.1 | -7.3 | 3.8 | 3.8 | 2.65 | 0.0", "16.0 | 14.6 | 241.7 | -7.9 | 4.7 | 4.7 | 2.658 | 0.0", "18.0 | 15.5 | 301.7 | -8.9 | 5.4 | 5.4 | 2.665 | 0.0", "20.0 | 15.1 | 362.8 | -9.4 | 6.4 | 6.4 | 2.68 | 0.0"]}, "tests_of_stability_r2SCAN": {"columns": ["strain_percent", "lowest_phonon", "stiffness_of_the_softest_long_wave_GPa"], "rows": ["12.0 | 0.78 THz at q = (0.5, 0.5, 0.5) | 17.9", "14.0 | 0.38 THz at q = (0.5, 0.5, 0.5) | 15.2", "16.0 | 0.41i THz at q = (0.5, 0.5, 0.5) | 12.5", "18.0 | 0.71i THz at q = (0.5, 0.5, 0.5) | -1.9"]}, "path_PBEsol_strain_percent_and_stress_GPa": "0.0 -0.01; 0.8 0.76; 2.0 1.92; 4.0 3.82; 6.0 5.54; 8.0 7.2; 10.0 8.79; 12.0 10.4; 14.0 11.5; 14.5 11.4; 15.0 11.6; 16.0 11.9; 18.0 11.5", "path_RPBE_strain_percent_and_stress_GPa": "0.0 0.03; 0.8 0.67; 2.0 1.67; 4.0 3.35; 6.0 5.02; 8.0 6.64; 10.0 7.87; 12.0 9.38; 14.0 10.5; 16.0 11.4; 17.0 11.7; 18.0 11.7; 19.0 11.5; 20.0 10.7", "at_the_highest_stress_r2SCAN": {"space_group": "R3m (160)", "stresses_xx_yy_zz_yz_xz_xy_GPa_tension_positive": [-0.03, -0.03, -15.5, 0.0, 0.0, 0.0], "bonds_in_the_cell_with_their_lengths_unstrained_and_here_ang": ["3 Ga–Sb: 2.66 to 2.67", "1 Ga–Sb: 2.66 to 2.54"], "structure": {"cell_ang": [[-2.287, -1.32, 2.905], [2.287, -1.32, 2.905], [0.0, 2.64, 2.905]], "atoms_ang": ["Ga 0.000 0.000 -0.182", "Sb 0.000 0.000 2.360"]}}, "gaps_there_on_HSE06's_mesh_eV": {"HSE06": 0.0, "r2SCAN": 0.0}, "run_times": ["r²SCAN relaxation of the crystal, in VASP (2 atoms): 235 s on 16 vCPUs (AMD EPYC).", "r²SCAN relaxations along the path, in VASP (2 atoms): 1,201 s on 16 vCPUs (AMD EPYC).", "r²SCAN single point at the peak, and a trial of moments, in VASP (2 atoms): 186 s on 16 vCPUs (AMD EPYC).", "HSE06 single point at the peak, in VASP (2 atoms): 987 s on 32 vCPUs (Intel Xeon).", "r²SCAN single point at the peak, in VASP (2 atoms): 23 s on 16 vCPUs (AMD EPYC).", "r²SCAN phonons and stiffness of the unstrained crystal, in VASP (32 atoms): 6,868 s on 32 vCPUs (Intel Xeon).", "r²SCAN phonons and stiffness of the strained crystal, in VASP, 4 runs (16 atoms): 4,082 to 6,229 s each on 32 vCPUs (AMD EPYC).", "PBEsol relaxation of the crystal, in VASP (2 atoms): 38 s on 16 vCPUs (AMD EPYC).", "PBEsol relaxations along the path, in VASP (2 atoms): 634 s on 16 vCPUs (AMD EPYC).", "RPBE relaxation of the crystal, in VASP (2 atoms): 53 s on 16 vCPUs (AMD EPYC).", "RPBE relaxations along the path, in VASP (2 atoms): 914 s on 16 vCPUs (Intel Xeon)."]}